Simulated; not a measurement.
{"series": "Adsorption of CF2 on H-ended Si, beyond DFT", "what_changes": "the face", "about": "These values are gathered from the members' own records, and the series may have further members that aren't given here. A pair of members is compared in the methods that have both. The methods disagree on it if two put it in opposite orders, each by more than any stated margin, and it's otherwise too close to tell if one is within that margin. Signs are counted likewise. A percentage is null where the mean size is within the margin. Agreement between methods doesn't show that they're right.", "quantities": [{"quantity": "adsorption energy, in eV", "methods_and_checks": ["Plane-wave PAW DFT, with one adsorbate in a periodic slab's cell. A learned potential proposed the poses, r²SCAN+rVV10 relaxed the best, and the other functionals took its lowest structure, which they relaxed again on metals and left as it was elsewhere, so another form may be lower in them. Each value is for the lowest structure found in which the adsorbate stays whole, counted from the clean slab and the free adsorbate, and is negative for binding. A member that reacted in every start, or in effect in its lowest structure, is missing. Reactions weren't searched for and no barrier was calculated, so a member with no remark on a lower product may be only metastable too. Members can also differ in their cell, as each one's coverage shows, and unlike surfaces in their slab's thickness and in how fully they're ended. The methods beyond DFT are single points on r²SCAN+rVV10's structures. The RPA takes the whole slab and PBEsol's orbitals, and rSE adds renormalised single excitations. A CCSD(T)-corrected value is RPA+rSE's on the slab, or failing that r²SCAN+rVV10's, plus CCSD(T)'s difference from it on a capped cluster."], "members": [{"member": "Si(100)-(2×1), with one H on each dimer atom", "note": "0.8 per nm²; no bond to the surface; the search also met a lower product of a reaction, at -2.75 eV in r²SCAN+rVV10; in r²SCAN+rVV10 its class is unchecked against measurements; in CCSD(T) its class is unchecked against measurements", "CCSD(T)-corrected": -0.15, "RPA+rSE": -0.18, "RPA": -0.07, "r²SCAN+rVV10": -0.2, "rev-vdW-DF2": -0.16, "RPBE-D3": -0.09, "HSE06-D3": -0.18, "ωB97M-V": -0.22}, {"member": "Si(111), with one H on each top Si atom", "note": "0.9 per nm²; no bond to the surface; the search also met a lower product of a reaction, at -2.75 eV in r²SCAN+rVV10; in r²SCAN+rVV10 its class is unchecked against measurements; in CCSD(T) its class is unchecked against measurements", "CCSD(T)-corrected": -0.09, "RPA+rSE": -0.1, "RPA": -0.02, "r²SCAN+rVV10": -0.12, "rev-vdW-DF2": -0.11, "RPBE-D3": -0.07, "HSE06-D3": -0.12, "ωB97M-V": -0.12}], "agreement": {"margin": 0.05, "all methods": {"on_each_member's_sign": {"agree": 1, "disagree": 0, "too_close_to_tell": 1}, "on_each_pair's_order": {"agree": 0, "disagree": 0, "too_close_to_tell": 1}}, "RPA+rSE against CCSD(T)-corrected": {"on_each_member's_sign": {"agree": 2, "disagree": 0}, "on_each_pair's_order": {"agree": 1, "disagree": 0}, "mean_difference": -0.02, "mean_absolute_difference_as_percent_of_the_mean_size": 16.7, "mean_absolute_difference_in_changes_between_members_as_percent_of_their_mean_size": 33.3}, "RPA against CCSD(T)-corrected": {"on_each_member's_sign": {"agree": 1, "disagree": 0, "too_close_to_tell": 1}, "on_each_pair's_order": {"agree": 0, "disagree": 0, "too_close_to_tell": 1}, "mean_difference": 0.075, "mean_absolute_difference_as_percent_of_the_mean_size": 62.5, "mean_absolute_difference_in_changes_between_members_as_percent_of_their_mean_size": 16.7}, "r²SCAN+rVV10 against CCSD(T)-corrected": {"on_each_member's_sign": {"agree": 2, "disagree": 0}, "on_each_pair's_order": {"agree": 1, "disagree": 0}, "mean_difference": -0.04, "mean_absolute_difference_as_percent_of_the_mean_size": 33.3, "mean_absolute_difference_in_changes_between_members_as_percent_of_their_mean_size": 33.3}, "rev-vdW-DF2 against CCSD(T)-corrected": {"on_each_member's_sign": {"agree": 2, "disagree": 0}, "on_each_pair's_order": {"agree": 0, "disagree": 0, "too_close_to_tell": 1}, "mean_difference": -0.015, "mean_absolute_difference_as_percent_of_the_mean_size": 12.5, "mean_absolute_difference_in_changes_between_members_as_percent_of_their_mean_size": 16.7}, "RPBE-D3 against CCSD(T)-corrected": {"on_each_member's_sign": {"agree": 2, "disagree": 0}, "on_each_pair's_order": {"agree": 0, "disagree": 0, "too_close_to_tell": 1}, "mean_difference": 0.04, "mean_absolute_difference_as_percent_of_the_mean_size": 33.3, "mean_absolute_difference_in_changes_between_members_as_percent_of_their_mean_size": 66.7}, "HSE06-D3 against CCSD(T)-corrected": {"on_each_member's_sign": {"agree": 2, "disagree": 0}, "on_each_pair's_order": {"agree": 1, "disagree": 0}, "mean_difference": -0.03, "mean_absolute_difference_as_percent_of_the_mean_size": 25.0, "mean_absolute_difference_in_changes_between_members_as_percent_of_their_mean_size": 0.0}, "ωB97M-V against CCSD(T)-corrected": {"on_each_member's_sign": {"agree": 2, "disagree": 0}, "on_each_pair's_order": {"agree": 1, "disagree": 0}, "mean_difference": -0.05, "mean_absolute_difference_as_percent_of_the_mean_size": 41.7, "mean_absolute_difference_in_changes_between_members_as_percent_of_their_mean_size": 66.7}}}]}